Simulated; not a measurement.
{"material": "P-3m1 HfSe₂(0001) on P4₂/mnm MgF₂(110)", "family": "junctions of semiconductors and insulators", "design": {"substrate": "MgF2", "film": "HfSe2", "fit": 1}, "method": "One abrupt interface between two stoichiometric slabs in vacuum, at 0 K, with the film strained to the substrate. Indices are on the axes of each space group's standard setting. Each crystal was relaxed beforehand in r²SCAN+rVV10 in VASP. The learned potential PET-MAD ranked its faces and endings, and with D3 chose the arrangement, and but for magnetic metals and some other magnets set the film's thinning and inner displacements and each slab's far face, which DFT holds as they are. r²SCAN+rVV10 in our DFT code (PAW, 480 eV, dipole correction) relaxed up to 6 Å on each side of the interface, and the same atoms of each slab alone, for up to three pairs of endings. The values are those of the pair with the highest work of separation less the cost of its two cuts, which is the potential's less what the bare slabs gain in DFT. Band edges are those of the unstrained bulk crystals in HSE06, plus any spin–orbit shift from r²SCAN in VASP, lined up by the atoms' potentials in each slab's middle, and followed to the interface along any field there.", "check_against_measurements": {"summary": "The valence offsets were compared with published measurements on 103 pairs, whatever face was measured, and the conduction offsets on 40, many of them derived from measured gaps. They were 0.91 and 0.93 eV off (root mean square). Half of the valence offsets were within 0.38 eV, but 19 missed by over 1 eV, and the worst by 3.9 eV. Sorted afterwards, those with a face that is said to be made neutral by a partly filled plane, or with a warning of a field, did no better than predicting no change, and those with a gap of over 6 eV were about 1.2 eV off. The work and the dipole are unchecked. About a fifth of the library was added after this comparison: most of its magnets, ordered alloys and semimetals, every crystal of over 24 atoms, and those with Pr, Nd or a noble gas.", "properties": {"valence offset": {"bar": "missed, with a mean error in a change of 0.92 eV, against a bar of 0.35 and 1.76 for predicting no change", "least_change_taken_as_resolved": "0.95 eV"}, "conduction offset": {"bar": "missed, with a mean error in a change of 0.70 eV, against a bar of 0.35 and 1.42 for predicting no change", "least_change_taken_as_resolved": "0.95 eV"}}}, "warnings": ["Nothing tests how far the two crystals would react in time, or whether this interface could be grown. Other faces, endings or oxygen contents can give very different values."], "substrate": {"formula": "MgF2", "space_group": "P4_2/mnm", "lattice_lengths_A": [4.586, 4.586, 3.027], "face": "(110)", "cells_in_the_ending": 1, "outer_planes_before_relaxing": "F, Mg₂F₂ at 1.3 Å, F at 2.6 Å", "on_the_relaxed_bare_face": "each element's outermost atom lies at a depth of 0.0 Å for F and 1.1 Å for Mg", "hse06_gap_eV": 9.63, "r2scan_rvv10_gap_without_spin_orbit_coupling_eV": 8.14, "spin_orbit_coupling_included": false, "bare_ionisation_energy_eV": 11.38, "bare_electron_affinity_eV": 1.75}, "film": {"formula": "HfSe2", "space_group": "P-3m1", "lattice_lengths_A": [3.755, 3.755, 6.19], "face": "(0001)", "cells_in_the_ending": 1, "outer_planes_before_relaxing": "Se, Hf at 1.6 Å", "on_the_relaxed_bare_face": "each element's outermost atom lies at a depth of 0.0 Å for Se and 1.5 Å for Hf", "note": "The lattice lengths are the unstrained crystal's, and the bare levels the strained film's.", "hse06_gap_eV": 1.0, "r2scan_rvv10_gap_without_spin_orbit_coupling_eV": 0.78, "spin_orbit_coupling_included": true, "bare_ionisation_energy_eV": 5.88, "bare_electron_affinity_eV": 4.88}, "fit": "8 cells of HfSe₂(0001) on 5 of MgF₂(110), with [1-100] along [1-10], in 98.2 Å² and 276 atoms; the film is strained by +0.8% and −0.3% in the plane and +0.1% along its normal", "values": {"valence_offset_eV": 5.53, "conduction_offset_eV": -3.11, "work_of_separation_J_per_m2": 0.24, "shortest_distance_across_A": 2.98, "interface_dipole_eV": 0.02, "alignment": "straddling (type I), with the lower conduction edge in HfSe₂ and the higher valence edge in HfSe₂"}, "standard_errors": {}, "definitions": {"valence_offset_eV": "The film's valence edge less the substrate's.", "conduction_offset_eV": "The film's conduction edge less the substrate's.", "work_of_separation_J_per_m2": "The energy to part the interface into two relaxed slabs, with the film still strained.", "shortest_distance_across_A": "The shortest distance between an atom of the substrate and one of the film.", "interface_dipole_eV": "How far joining raises the film's levels against the substrate's, from where a common vacuum level puts them."}, "search": ["the learned potential PET-MAD, with D3's dispersion, relaxed 32 placings, and has a work of separation of 0.25 J/m² for this one", "MgF₂ ends, before relaxing and in one cell of its face, in F, Mg₂F₂ at 1.3 Å, F at 2.6 Å", "HfSe₂ ends, before relaxing and in one cell of its face, in Se, Hf at 1.6 Å"], "other_endings": [], "bonding": "shortest distance across 2.98 Å (Se–F, the film's atom first); contacts within 1.17 times their covalent radii and 0.7 Å of both atoms' shortest: none", "structure": {"cell_A": [[0.0, 6.486, 0.0], [-15.133, 0.0, 0.0], [0.0, 0.0, 56.0]], "symbols": "F Mg Mg F F F F Mg Mg F F F F Mg Mg F F F F Mg Mg F F F F Mg Mg F F F F Mg Mg F F F F Mg Mg F F F F Mg Mg F F F F Mg Mg F F F F Mg Mg F F F F Mg Mg F F F F Mg Mg F F F F Mg Mg F F F F Mg Mg F F F F Mg Mg F F F F Mg Mg F F F F Mg Mg F F F F Mg Mg F F F F Mg Mg F F F F Mg Mg F F F F Mg Mg F F F F Mg Mg F F F F Mg Mg F F F F Mg Mg F F F F Mg Mg F F F F Mg Mg F F F F Mg Mg F F F F Mg Mg F F F F Mg Mg F F F F Mg Mg F F F Se Hf Se Se Hf Se Se Hf Se Se Hf Se Se Hf Se Se Hf Se Se Hf Se Se Hf Se Se Hf Se Se Hf Se Se Hf Se Se Hf Se Se Hf Se Se Hf Se Se Hf Se Se Hf Se Se Hf Se Se Hf Se Se Hf Se Se Hf Se Se Hf Se Se Hf Se Se Hf Se Se Hf Se Se Hf Se Se Hf Se Se Hf Se Se Hf Se Se Hf Se Se Hf Se Se Hf Se Se Hf Se", "substrate_atoms": 180, "positions_from_the_learned_potential_A": [[-12.11, 0.01, 6.51], [-12.1, 3.24, 7.92], [-10.6, 0.0, 7.66], [-10.59, 2.02, 7.71], [-10.59, 4.47, 7.7], [-12.11, 6.48, 9.07], [-12.11, 3.25, 9.82], [-12.11, 0.0, 11.04], [-10.59, 3.24, 11.12], [-10.59, 5.2, 11.08], [-10.59, 1.29, 11.07], [-12.11, 3.24, 12.37], [-12.11, 0.0, 13.06], [-12.11, 3.24, 14.34], [-10.59, 0.0, 14.34], [-10.59, 1.96, 14.34], [-10.59, 4.52, 14.34], [-12.11, 0.0, 15.61], [-12.11, 3.24, 16.3], [-12.11, 0.0, 17.58], [-10.59, 3.24, 17.58], [-10.59, 5.21, 17.58], [-10.59, 1.28, 17.58], [-12.11, 3.24, 18.86], [-12.11, 0.0, 19.54], [-12.11, 3.24, 20.86], [-10.59, 6.48, 20.8], [-10.59, 1.95, 20.84], [-10.59, 4.53, 20.84], [-12.11, 0.0, 22.11], [-12.1, 3.24, 22.83], [-12.11, 0.01, 24.02], [-10.59, 3.26, 24.23], [-10.59, 5.27, 24.19], [-10.59, 1.24, 24.25], [-12.12, 3.3, 25.37], [-9.08, 0.01, 6.51], [-9.08, 3.24, 7.92], [-7.57, 0.0, 7.66], [-7.56, 2.02, 7.71], [-7.56, 4.47, 7.7], [-9.08, 6.48, 9.07], [-9.08, 3.25, 9.82], [-9.08, 0.0, 11.04], [-7.57, 3.24, 11.12], [-7.57, 5.2, 11.08], [-7.57, 1.29, 11.07], [-9.08, 3.24, 12.37], [-9.08, 0.0, 13.06], [-9.08, 3.24, 14.34], [-7.57, 0.0, 14.34], [-7.57, 1.96, 14.34], [-7.57, 4.52, 14.34], [-9.08, 0.0, 15.61], [-9.08, 3.24, 16.3], [-9.08, 0.0, 17.58], [-7.57, 3.24, 17.58], [-7.57, 5.21, 17.58], [-7.57, 1.28, 17.58], [-9.08, 3.24, 18.86], [-9.08, 0.0, 19.54], [-9.08, 3.24, 20.86], [-7.57, 6.48, 20.8], [-7.56, 1.95, 20.84], [-7.57, 4.53, 20.84], [-9.08, 0.0, 22.11], [-9.08, 3.24, 22.83], [-9.08, 0.01, 24.03], [-7.57, 3.25, 24.21], [-7.56, 5.26, 24.21], [-7.57, 1.23, 24.21], [-9.07, 3.3, 25.37], [-6.06, 0.01, 6.51], [-6.05, 3.24, 7.92], [-4.54, 0.0, 7.66], [-4.54, 2.02, 7.71], [-4.54, 4.47, 7.7], [-6.06, 6.48, 9.07], [-6.05, 3.25, 9.82], [-6.05, 0.0, 11.04], [-4.54, 3.24, 11.12], [-4.54, 5.2, 11.08], [-4.54, 1.29, 11.07], [-6.05, 3.24, 12.37], [-6.05, 0.0, 13.06], [-6.05, 3.24, 14.34], [-4.54, 0.0, 14.34], [-4.54, 1.96, 14.34], [-4.54, 4.52, 14.34], [-6.05, 0.0, 15.61], [-6.05, 3.24, 16.3], [-6.05, 0.0, 17.58], [-4.54, 3.24, 17.58], [-4.54, 5.21, 17.58], [-4.54, 1.28, 17.58], [-6.05, 3.24, 18.86], [-6.05, 0.0, 19.54], [-6.05, 3.24, 20.85], [-4.54, 6.48, 20.8], [-4.54, 1.95, 20.85], [-4.54, 4.53, 20.82], [-6.05, 6.47, 22.1], [-6.05, 3.26, 22.82], [-6.05, 6.48, 24.02], [-4.54, 3.23, 24.2], [-4.54, 5.25, 24.25], [-4.54, 1.22, 24.15], [-6.05, 3.19, 25.35], [-3.03, 0.01, 6.51], [-3.02, 3.24, 7.92], [-1.52, 0.0, 7.66], [-1.51, 2.02, 7.71], [-1.51, 4.47, 7.7], [-3.03, 6.48, 9.07], [-3.03, 3.25, 9.82], [-3.03, 0.0, 11.04], [-1.51, 3.24, 11.12], [-1.51, 5.2, 11.08], [-1.51, 1.29, 11.07], [-3.03, 3.24, 12.37], [-3.03, 0.0, 13.06], [-3.03, 3.24, 14.34], [-1.51, 0.0, 14.34], [-1.51, 1.96, 14.34], [-1.51, 4.52, 14.34], [-3.03, 0.0, 15.61], [-3.03, 3.24, 16.3], [-3.03, 0.0, 17.58], [-1.51, 3.24, 17.58], [-1.51, 5.21, 17.58], [-1.51, 1.28, 17.58], [-3.03, 3.24, 18.86], [-3.03, 0.0, 19.54], [-3.03, 3.24, 20.85], [-1.51, 6.48, 20.8], [-1.51, 1.95, 20.85], [-1.51, 4.53, 20.83], [-3.03, 6.46, 22.1], [-3.03, 3.27, 22.82], [-3.03, 6.47, 24.02], [-1.51, 3.22, 24.2], [-1.52, 5.24, 24.25], [-1.51, 1.22, 24.15], [-3.03, 3.12, 25.34], [-0.0, 0.01, 6.51], [-15.13, 3.24, 7.92], [-13.62, 0.0, 7.66], [-13.62, 2.02, 7.71], [-13.62, 4.47, 7.7], [-0.0, 6.48, 9.07], [-0.0, 3.25, 9.82], [-15.13, 0.0, 11.04], [-13.62, 3.24, 11.12], [-13.62, 5.2, 11.08], [-13.62, 1.29, 11.07], [0.0, 3.24, 12.37], [0.0, 0.0, 13.06], [0.0, 3.24, 14.34], [-13.62, 0.0, 14.34], [-13.62, 1.96, 14.34], [-13.62, 4.52, 14.34], [0.0, 0.0, 15.61], [0.0, 3.24, 16.3], [0.0, 0.0, 17.58], [-13.62, 3.24, 17.58], [-13.62, 5.21, 17.58], [-13.62, 1.28, 17.58], [0.0, 3.24, 18.86], [0.0, 0.0, 19.54], [-15.13, 3.24, 20.85], [-13.62, 6.48, 20.8], [-13.62, 1.95, 20.84], [-13.62, 4.53, 20.83], [-15.13, 6.47, 22.1], [-15.13, 3.26, 22.82], [-0.0, 6.48, 24.02], [-13.62, 3.25, 24.21], [-13.62, 5.26, 24.22], [-13.62, 1.23, 24.2], [-0.01, 3.18, 25.35], [-4.94, 3.59, 49.49], [-3.06, 2.51, 47.94], [-3.06, 4.68, 46.39], [-4.94, 3.6, 43.3], [-3.05, 2.53, 41.75], [-3.05, 4.69, 40.19], [-4.94, 3.6, 37.1], [-3.05, 2.53, 35.55], [-3.05, 4.69, 34.0], [-4.95, 3.63, 30.89], [-3.06, 2.56, 29.33], [-3.06, 4.76, 27.82], [-8.73, 3.59, 49.49], [-6.84, 2.51, 47.94], [-6.84, 4.68, 46.39], [-8.73, 3.6, 43.3], [-6.83, 2.53, 41.75], [-6.83, 4.69, 40.19], [-8.73, 3.6, 37.1], [-6.83, 2.53, 35.55], [-6.83, 4.69, 34.0], [-8.73, 3.61, 30.89], [-6.84, 2.55, 29.32], [-6.84, 4.74, 27.81], [-6.84, 0.35, 49.49], [-4.95, 5.75, 47.94], [-4.95, 1.44, 46.39], [-6.83, 0.36, 43.3], [-4.94, 5.77, 41.75], [-4.94, 1.45, 40.19], [-6.83, 0.36, 37.1], [-4.94, 5.77, 35.55], [-4.94, 1.45, 34.0], [-6.84, 0.41, 30.9], [-4.95, 5.81, 29.36], [-4.94, 1.48, 27.79], [-12.51, 3.59, 49.49], [-10.62, 2.51, 47.94], [-10.62, 4.68, 46.39], [-12.51, 3.6, 43.3], [-10.62, 2.53, 41.75], [-10.62, 4.69, 40.19], [-12.51, 3.6, 37.1], [-10.62, 2.53, 35.55], [-10.62, 4.69, 34.0], [-12.51, 3.61, 30.89], [-10.62, 2.55, 29.32], [-10.62, 4.73, 27.81], [-10.62, 0.35, 49.49], [-8.73, 5.75, 47.94], [-8.73, 1.44, 46.39], [-10.62, 0.36, 43.3], [-8.73, 5.77, 41.75], [-8.73, 1.45, 40.19], [-10.62, 0.36, 37.1], [-8.73, 5.77, 35.55], [-8.73, 1.45, 34.0], [-10.62, 0.4, 30.9], [-8.73, 5.79, 29.36], [-8.73, 1.46, 27.79], [-1.16, 3.59, 49.49], [-14.41, 2.51, 47.94], [-14.41, 4.68, 46.39], [-1.16, 3.6, 43.3], [-14.4, 2.53, 41.75], [-14.4, 4.69, 40.19], [-1.16, 3.6, 37.1], [-14.4, 2.53, 35.55], [-14.4, 4.69, 34.0], [-1.16, 3.63, 30.89], [-14.41, 2.56, 29.32], [-14.4, 4.74, 27.81], [-14.4, 0.35, 49.49], [-12.52, 5.75, 47.94], [-12.51, 1.44, 46.39], [-14.4, 0.36, 43.3], [-12.51, 5.77, 41.75], [-12.51, 1.45, 40.19], [-14.4, 0.36, 37.1], [-12.51, 5.77, 35.55], [-12.51, 1.45, 34.0], [-14.4, 0.41, 30.9], [-12.51, 5.79, 29.36], [-12.52, 1.46, 27.79], [-3.05, 0.35, 49.49], [-1.17, 5.75, 47.94], [-1.16, 1.44, 46.39], [-3.05, 0.36, 43.3], [-1.16, 5.77, 41.75], [-1.16, 1.45, 40.19], [-3.05, 0.36, 37.1], [-1.16, 5.77, 35.55], [-1.16, 1.45, 34.0], [-3.06, 0.41, 30.9], [-1.16, 5.81, 29.36], [-1.17, 1.48, 27.79]], "relaxed_positions_A": [[-12.11, 0.01, 6.51], [-12.1, 3.24, 7.92], [-10.6, 0.0, 7.66], [-10.59, 2.02, 7.71], [-10.59, 4.47, 7.7], [-12.11, 6.48, 9.07], [-12.11, 3.25, 9.82], [-12.11, 0.0, 11.04], [-10.59, 3.24, 11.12], [-10.59, 5.2, 11.08], [-10.59, 1.29, 11.07], [-12.11, 3.24, 12.37], [-12.11, 0.0, 13.06], [-12.11, 3.24, 14.34], [-10.59, 0.0, 14.34], [-10.59, 1.96, 14.34], [-10.59, 4.52, 14.34], [-12.11, 0.0, 15.61], [-12.11, 3.24, 16.3], [-12.11, 0.0, 17.58], [-10.59, 3.24, 17.58], [-10.59, 5.21, 17.58], [-10.59, 1.28, 17.58], [-12.11, 3.24, 18.86], [-12.11, 0.0, 19.54], [-12.11, 3.24, 20.86], [-10.59, 6.48, 20.8], [-10.59, 1.95, 20.83], [-10.59, 4.53, 20.84], [-12.11, 0.0, 22.1], [-12.1, 3.23, 22.83], [-12.11, 0.0, 24.03], [-10.59, 3.25, 24.23], [-10.59, 5.26, 24.17], [-10.59, 1.23, 24.24], [-12.11, 3.3, 25.37], [-9.08, 0.01, 6.51], [-9.08, 3.24, 7.92], [-7.57, 0.0, 7.66], [-7.56, 2.02, 7.71], [-7.56, 4.47, 7.7], [-9.08, 6.48, 9.07], [-9.08, 3.25, 9.82], [-9.08, 0.0, 11.04], [-7.57, 3.24, 11.12], [-7.57, 5.2, 11.08], [-7.57, 1.29, 11.07], [-9.08, 3.24, 12.37], [-9.08, 0.0, 13.06], [-9.08, 3.24, 14.34], [-7.57, 0.0, 14.34], [-7.57, 1.96, 14.34], [-7.57, 4.52, 14.34], [-9.08, 0.0, 15.61], [-9.08, 3.24, 16.3], [-9.08, 0.0, 17.58], [-7.57, 3.24, 17.58], [-7.57, 5.21, 17.58], [-7.57, 1.28, 17.58], [-9.08, 3.24, 18.86], [-9.08, 0.0, 19.54], [-9.08, 3.24, 20.86], [-7.57, 6.48, 20.8], [-7.56, 1.95, 20.83], [-7.57, 4.53, 20.83], [-9.08, 0.0, 22.1], [-9.08, 3.23, 22.83], [-9.08, 0.0, 24.03], [-7.57, 3.24, 24.22], [-7.56, 5.26, 24.2], [-7.57, 1.23, 24.2], [-9.07, 3.3, 25.37], [-6.06, 0.01, 6.51], [-6.05, 3.24, 7.92], [-4.54, 0.0, 7.66], [-4.54, 2.02, 7.71], [-4.54, 4.47, 7.7], [-6.06, 6.48, 9.07], [-6.05, 3.25, 9.82], [-6.05, 0.0, 11.04], [-4.54, 3.24, 11.12], [-4.54, 5.2, 11.08], [-4.54, 1.29, 11.07], [-6.05, 3.24, 12.37], [-6.05, 0.0, 13.06], [-6.05, 3.24, 14.34], [-4.54, 0.0, 14.34], [-4.54, 1.96, 14.34], [-4.54, 4.52, 14.34], [-6.05, 0.0, 15.61], [-6.05, 3.24, 16.3], [-6.05, 0.0, 17.58], [-4.54, 3.24, 17.58], [-4.54, 5.21, 17.58], [-4.54, 1.28, 17.58], [-6.05, 3.24, 18.86], [-6.05, 0.0, 19.54], [-6.05, 3.24, 20.86], [-4.54, 6.48, 20.8], [-4.54, 1.95, 20.84], [-4.54, 4.53, 20.82], [-6.05, 6.47, 22.1], [-6.05, 3.26, 22.82], [-6.05, 6.48, 24.02], [-4.54, 3.23, 24.21], [-4.54, 5.24, 24.25], [-4.54, 1.22, 24.14], [-6.05, 3.19, 25.36], [-3.03, 0.01, 6.51], [-3.02, 3.24, 7.92], [-1.52, 0.0, 7.66], [-1.51, 2.02, 7.71], [-1.51, 4.47, 7.7], [-3.03, 6.48, 9.07], [-3.03, 3.25, 9.82], [-3.03, 0.0, 11.04], [-1.51, 3.24, 11.12], [-1.51, 5.2, 11.08], [-1.51, 1.29, 11.07], [-3.03, 3.24, 12.37], [-3.03, 0.0, 13.06], [-3.03, 3.24, 14.34], [-1.51, 0.0, 14.34], [-1.51, 1.96, 14.34], [-1.51, 4.52, 14.34], [-3.03, 0.0, 15.61], [-3.03, 3.24, 16.3], [-3.03, 0.0, 17.58], [-1.51, 3.24, 17.58], [-1.51, 5.21, 17.58], [-1.51, 1.28, 17.58], [-3.03, 3.24, 18.86], [-3.03, 0.0, 19.54], [-3.03, 3.25, 20.86], [-1.51, 6.48, 20.8], [-1.52, 1.95, 20.84], [-1.51, 4.53, 20.82], [-3.03, 6.45, 22.1], [-3.03, 3.28, 22.82], [-3.03, 6.47, 24.02], [-1.51, 3.22, 24.21], [-1.52, 5.24, 24.25], [-1.51, 1.22, 24.13], [-3.03, 3.12, 25.35], [-0.0, 0.01, 6.51], [-15.13, 3.24, 7.92], [-13.62, 0.0, 7.66], [-13.62, 2.02, 7.71], [-13.62, 4.47, 7.7], [-0.0, 6.48, 9.07], [-0.0, 3.25, 9.82], [-15.13, 0.0, 11.04], [-13.62, 3.24, 11.12], [-13.62, 5.2, 11.08], [-13.62, 1.29, 11.07], [0.0, 3.24, 12.37], [0.0, 0.0, 13.06], [0.0, 3.24, 14.34], [-13.62, 0.0, 14.34], [-13.62, 1.96, 14.34], [-13.62, 4.52, 14.34], [0.0, 0.0, 15.61], [0.0, 3.24, 16.3], [0.0, 0.0, 17.58], [-13.62, 3.24, 17.58], [-13.62, 5.21, 17.58], [-13.62, 1.28, 17.58], [0.0, 3.24, 18.86], [0.0, 0.0, 19.54], [-15.13, 3.24, 20.86], [-13.62, 6.48, 20.8], [-13.62, 1.95, 20.83], [-13.62, 4.53, 20.83], [-15.13, 6.47, 22.1], [-15.13, 3.26, 22.82], [-0.0, 6.48, 24.02], [-13.62, 3.24, 24.22], [-13.62, 5.25, 24.2], [-13.62, 1.23, 24.2], [-0.01, 3.18, 25.36], [-4.95, 3.61, 49.5], [-3.06, 2.53, 47.95], [-3.06, 4.71, 46.4], [-4.95, 3.63, 43.31], [-3.05, 2.55, 41.76], [-3.05, 4.72, 40.21], [-4.95, 3.63, 37.12], [-3.05, 2.55, 35.56], [-3.05, 4.72, 34.01], [-4.94, 3.64, 30.9], [-3.05, 2.57, 29.34], [-3.05, 4.77, 27.83], [-8.73, 3.61, 49.5], [-6.84, 2.53, 47.95], [-6.84, 4.71, 46.4], [-8.73, 3.63, 43.31], [-6.84, 2.55, 41.76], [-6.84, 4.72, 40.21], [-8.73, 3.63, 37.12], [-6.84, 2.55, 35.56], [-6.84, 4.72, 34.01], [-8.73, 3.63, 30.91], [-6.84, 2.57, 29.34], [-6.85, 4.76, 27.83], [-6.84, 0.37, 49.5], [-4.95, 5.78, 47.95], [-4.95, 1.46, 46.4], [-6.84, 0.38, 43.31], [-4.95, 5.79, 41.76], [-4.95, 1.47, 40.21], [-6.84, 0.38, 37.12], [-4.95, 5.79, 35.56], [-4.95, 1.47, 34.01], [-6.84, 0.42, 30.93], [-4.95, 5.82, 29.39], [-4.95, 1.48, 27.8], [-12.51, 3.61, 49.5], [-10.63, 2.53, 47.95], [-10.63, 4.71, 46.4], [-12.51, 3.63, 43.31], [-10.62, 2.55, 41.76], [-10.62, 4.72, 40.21], [-12.51, 3.63, 37.12], [-10.62, 2.55, 35.56], [-10.62, 4.72, 34.01], [-12.51, 3.63, 30.91], [-10.62, 2.57, 29.35], [-10.62, 4.75, 27.83], [-10.62, 0.37, 49.5], [-8.74, 5.78, 47.95], [-8.73, 1.46, 46.4], [-10.62, 0.38, 43.31], [-8.73, 5.79, 41.76], [-8.73, 1.47, 40.21], [-10.62, 0.38, 37.12], [-8.73, 5.79, 35.56], [-8.73, 1.47, 34.01], [-10.62, 0.42, 30.94], [-8.73, 5.81, 29.4], [-8.73, 1.47, 27.8], [-1.16, 3.61, 49.5], [-14.41, 2.53, 47.95], [-14.41, 4.71, 46.4], [-1.16, 3.63, 43.31], [-14.4, 2.55, 41.76], [-14.4, 4.72, 40.21], [-1.16, 3.63, 37.12], [-14.4, 2.55, 35.56], [-14.4, 4.72, 34.01], [-1.16, 3.64, 30.9], [-14.4, 2.57, 29.34], [-14.39, 4.76, 27.83], [-14.41, 0.37, 49.5], [-12.52, 5.78, 47.95], [-12.52, 1.46, 46.4], [-14.4, 0.38, 43.31], [-12.51, 5.79, 41.76], [-12.51, 1.47, 40.21], [-14.4, 0.38, 37.12], [-12.51, 5.79, 35.56], [-12.51, 1.47, 34.01], [-14.4, 0.42, 30.93], [-12.51, 5.81, 29.4], [-12.51, 1.47, 27.8], [-3.06, 0.37, 49.5], [-1.17, 5.78, 47.95], [-1.17, 1.46, 46.4], [-3.05, 0.38, 43.31], [-1.16, 5.79, 41.76], [-1.16, 1.47, 40.21], [-3.05, 0.38, 37.12], [-1.16, 5.79, 35.56], [-1.16, 1.47, 34.01], [-3.05, 0.43, 30.93], [-1.16, 5.82, 29.39], [-1.16, 1.48, 27.8]], "largest_force_eV_per_A": 0.038}, "run_times": ["structure search with the learned potential PET-MAD and D3 (276 atoms): 404 s on 16 vCPUs (Intel Xeon).", "r²SCAN+rVV10 potentials and edges of a bulk crystal in our DFT code, 2 runs (3 to 6 atoms): 3 s each on 16 vCPUs (AMD EPYC).", "HSE06 band edges of a bulk crystal in our DFT code, 2 runs (3 to 6 atoms): 5 to 6 s each on 16 vCPUs (AMD EPYC, Intel Xeon).", "r²SCAN+rVV10 relaxation of a slab in our DFT code, 3 runs (96 to 276 atoms): 165 to 2,327 s each on 16 vCPUs (AMD EPYC).", "r²SCAN+rVV10 single point of a slab in our DFT code, 3 runs (96 to 276 atoms): 137 to 852 s each on 16 vCPUs (AMD EPYC)."]}